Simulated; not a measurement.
{"series": "Solutes and the host's own atoms diffusing along the coherent interface of Cu(111) with hcp Co(0001)", "what_changes": "the moving element", "about": "These values are gathered from the members' own records, and the series may have further members that aren't given here. A pair of members is compared in the methods that have both. The methods disagree on it if two put it in opposite orders, each by more than any stated margin, and it's otherwise too close to tell if one is within that margin. Signs are counted likewise. A percentage is null where the mean size is within the margin. Agreement between methods doesn't show that they're right.", "quantities": [{"quantity": "activation energy in the easiest direction, in eV", "methods_and_checks": ["Each activation energy counts from the lowest state in its own cell, so an interface that binds the mover can have a higher one than the crystal and still carry more. H, B, C, N and O were made to travel only as interstitials. Guests weren't tried inside the liner or cap. This sort missed its lab check, of activation energies along wires' interfaces. Differences between liners or caps were off by 0.39 eV, or 128% of their measured size. Real liners and caps are often amorphous, and ours are crystals."], "members": [{"member": "Al"}, {"member": "S"}, {"member": "Mn"}, {"member": "Co"}, {"member": "Cu's own atoms"}]}, {"quantity": "segregation energy of the lowest state, in eV (negative where it's bound)", "methods_and_checks": ["Each activation energy counts from the lowest state in its own cell, so an interface that binds the mover can have a higher one than the crystal and still carry more. H, B, C, N and O were made to travel only as interstitials. Guests weren't tried inside the liner or cap. This sort missed its lab check, of activation energies along wires' interfaces. Differences between liners or caps were off by 0.39 eV, or 128% of their measured size. Real liners and caps are often amorphous, and ours are crystals."], "members": [{"member": "Al"}, {"member": "S"}, {"member": "Mn"}, {"member": "Co"}]}, {"quantity": "activation energy in the easiest direction less the perfect crystal's, in eV", "methods_and_checks": ["Each activation energy counts from the lowest state in its own cell, so an interface that binds the mover can have a higher one than the crystal and still carry more. H, B, C, N and O were made to travel only as interstitials. Guests weren't tried inside the liner or cap. This sort missed its lab check, of activation energies along wires' interfaces. Differences between liners or caps were off by 0.39 eV, or 128% of their measured size. Real liners and caps are often amorphous, and ours are crystals."], "members": [{"member": "Al"}, {"member": "S"}, {"member": "Mn"}, {"member": "Co"}, {"member": "Cu's own atoms"}]}, {"quantity": "activation energy of that mover's dilute flux in the easiest direction less the perfect crystal's, in eV (with the segregation energy counted)", "methods_and_checks": ["Each activation energy counts from the lowest state in its own cell, so an interface that binds the mover can have a higher one than the crystal and still carry more. H, B, C, N and O were made to travel only as interstitials. Guests weren't tried inside the liner or cap. This sort missed its lab check, of activation energies along wires' interfaces. Differences between liners or caps were off by 0.39 eV, or 128% of their measured size. Real liners and caps are often amorphous, and ours are crystals."], "members": [{"member": "Al"}, {"member": "S"}, {"member": "Mn"}, {"member": "Co"}]}]}